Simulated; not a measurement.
{"title": "Diffusion of Ga through CoSi₂, as an interstitial", "series": ["Ga in silicides, between the sites", "Guests in CoSi₂, between the sites"], "method": "Plane-wave PAW DFT in our DFT code, in a neutral periodic cell of the ideal crystal, of fixed size, at 0 K, with no zero-point energy or spin–orbit coupling. The learned potential PET-OMat-S 1.0 proposed starting structures, and gives none of the values. r²SCAN relaxed them with quicker settings: a 2×2×2 k-mesh, a smearing of 0.2 eV, coarser grids, larger cores for a host's late metals, and plane waves that fade out around 390 eV. r²SCAN's energies are single points at those structures, on a 5×5×5 mesh (interpolated from a coarser one) with that cutoff at 510 eV and a search for lower electronic and magnetic states, and are extrapolated from a smearing of 0.1 eV to none. PBEsol, RPBE and optB86b-vdW gave single points on the coarse mesh, with spin only where r²SCAN has moments and with those structures stretched to each one's own lattice, and take r²SCAN's correction for the mesh.", "search": "The potential found 46 forms and tried 130 paths between them. r²SCAN then made 31 relaxations, screened the saddles that could matter by single points, and made 14 climbing-image elastic bands, from bent starts. No saddle's vibrations were calculated. The search lets the guest push out a host atom that stays near, but adds no other defect to the ideal crystal. This is diffusion through the perfect lattice, while in a real film grain boundaries are often much faster.", "definitions": "The migration barrier is the highest saddle of the lowest path found on which the guest can travel without end, over the defect's lowest form. The highest saddle over the guest's own element is the solution energy plus the barrier. The guest comes from orthorhombic (α) Ga. A relaxation volume is by how much the defect would swell a free crystal, and directions are on the conventional cell's three axes.", "known_errors": "Interstitials' barriers in compounds haven't been checked against measurements. In tests, a final mesh 1.6 times as dense moved 9 barriers by 0.01 eV on average (0.4% of their size, and 0.03 eV at most), and 21 vacancies' formation energies by 0.03 eV on average (1.4% of their size, and 0.13 eV at most). Cells of twice the size moved 14 barriers by 0.09 eV on average (3.0% of their size, and 0.39 eV at most), and 12 vacancies' formation energies by 0.07 eV on average (2.3% of their size, and 0.29 eV at most). VASP in our DFT code's place moved 7 barriers by 0.01 eV on average (0.3% of their size, and 0.02 eV at most), and 4 vacancies' formation energies by 0.01 eV on average (0.3% of their size, and 0.02 eV at most). The search can miss a lower path or form. Of 53 routes that a test searched again, twice as hard and with other potentials, 4 ended with a saddle or a resting form over 0.1 eV lower, and 2 with one that much higher, by up to 23% of the barrier. ", "doubts": ["Some of these results are doubtful; see the notes after them."], "host": {"name": "CoSi₂", "structure": "fluorite", "space_group": "Fm-3m (225)", "r²SCAN lattice constants, Å": [5.316, 5.316, 5.316], "r²SCAN bulk modulus, GPa": 197, "supercell": "192 sites, at least 15.04 Å from their images", "formation energy, eV per atom": {"r²SCAN": -0.41, "PBEsol": -0.58, "RPBE": -0.41, "optB86b-vdW": -0.45}, "r²SCAN mean Bader charges, e": {"Co": -1.16, "Si": 0.58}, "r²SCAN chemical potentials, in eV from the pure elements'": {"Co-rich": {"Co": 0.0, "Si": -0.62}, "Si-rich": {"Co": -1.23, "Si": 0.0}}}, "values": {"migration barrier, eV": {"r²SCAN": 2.97, "PBEsol": 2.89, "RPBE": 2.64, "optB86b-vdW": 2.73}, "solution energy, eV": {"r²SCAN": 1.7, "PBEsol": 1.58, "RPBE": 1.73, "optB86b-vdW": 1.78}, "highest saddle over the guest's own element, eV": {"r²SCAN": 4.67, "PBEsol": 4.46, "RPBE": 4.36, "optB86b-vdW": 4.51}, "directions": "That barrier is for travel within the (0 1 0) plane or any equivalent.", "migration barrier in all three dimensions, eV": {"r²SCAN": 3.01, "PBEsol": 2.95, "RPBE": 2.73, "optB86b-vdW": 2.82}, "agreement": "r²SCAN, PBEsol, RPBE and optB86b-vdW put the migration barrier from 2.64 to 2.97 eV, a spread of 11% of r²SCAN's value."}, "rates": {"about": "Each is log₁₀ of a rate in s⁻¹, as ν exp(−E/kT) with that functional's energy. ν is 6 THz, the frequency in a sine-shaped well of the limiting hop's r²SCAN height, length and mass. That leaves out the entropy and the number of equivalent hops, which can add two or more decades, and an error of 0.1 eV is 0.75 decades at 400 °C.", "one interstitial's passages over the highest saddle": {"100 °C": {"r²SCAN": -27.3, "PBEsol": -26.2, "RPBE": -22.8, "optB86b-vdW": -24.1}, "400 °C": {"r²SCAN": -9.5, "PBEsol": -8.8, "RPBE": -7.0, "optB86b-vdW": -7.7}, "800 °C": {"r²SCAN": -1.2, "PBEsol": -0.8, "RPBE": 0.4, "optB86b-vdW": -0.0}}}, "the lowest form, in r²SCAN": {"form": "The guest is on a site of Co, 0.03 Å from its centre. An atom of Co (2.4 Å from the guest) lies off the sites, 2.36 Å from an atom of Si.", "guest's nearest atoms' distances, Å": {"Co": [2.44], "Si": [2.46, 2.46, 2.46, 2.47, 2.57, 2.57, 2.58, 2.58]}, "guest's Bader charge, e": -0.29, "guest's Bader volume, Å³": 14.5, "guest's moment, μB": 0.0, "relaxation volume, Å³": 13.2, "atoms around the guest (x y z from it, Å)": "Co 0.00 -2.44 0.00; Si -1.44 1.39 1.44; Si 1.44 1.39 -1.44; Si -1.44 1.39 -1.44; Si 1.44 1.39 1.44; Si 1.51 -1.44 -1.51; Si -1.51 -1.44 1.51; Si 1.51 -1.44 1.51; Si -1.51 -1.44 -1.51"}, "the highest saddle, in r²SCAN": {"on a hop in which": "an atom of Co moves 2.56 Å", "guest's nearest atoms' distances, Å": {"Si": [2.31, 2.47, 2.47, 2.5, 2.52, 2.54, 2.54, 2.7], "Co": [2.41]}, "guest's Bader charge, e": -0.22, "guest's Bader volume, Å³": 13.8, "guest's moment, μB": 0.0, "relaxation volume, Å³": 17.9, "atoms around the guest (x y z from it, Å)": "Si -1.19 1.58 -1.19; Co 0.00 -2.41 0.00; Si 1.46 -1.26 -1.55; Si -1.55 -1.26 1.46; Si 1.49 -1.35 1.49; Si 1.38 1.59 1.38; Si 1.37 1.56 -1.47; Si -1.47 1.56 1.37; Si -1.84 -0.74 -1.84"}, "path": {"about": "Energies here are r²SCAN's with the quicker settings, over form A, which is the lowest with the final ones. These hops can be repeated without end, and each round advances the guest by 3.76 Å along [1 0 1] on average.", "forms": {"A": {"energy, eV": 0.0, "form": "The guest is on a site of Co, 0.03 Å from its centre. An atom of Co (2.4 Å from the guest) lies off the sites, 2.36 Å from an atom of Si."}, "B": {"energy, eV": 1.34, "form": "The guest is on a site of Co, 0.16 Å from its centre. Empty or shared site: Co (3.9 Å from the guest). An atom of Co (2.4 Å from the guest) lies off the sites, 2.36 Å from an atom of Si. An atom of Co (4.7 Å from the guest) lies off the sites, 2.3 Å from an atom of Si."}, "C": {"energy, eV": 1.09, "form": "The guest is on a site of Si, 0.48 Å from its centre. Empty or shared site: Co (1.8 Å from the guest). An atom of Si (2.6 Å from the guest) stands on a site of Co. An atom of Co (2.6 Å from the guest) lies off the sites, 2.29 Å from an atom of Si. An atom of Co (4.0 Å from the guest) lies off the sites, 2.31 Å from an atom of Si."}, "D": {"energy, eV": 0.21, "form": "The guest is on a site of Si, 0.26 Å from its centre. An atom of Si (2.6 Å from the guest) stands on a site of Co. An atom of Co (2.4 Å from the guest) lies off the sites, 2.3 Å from an atom of Si."}, "E": {"energy, eV": 1.31, "form": "The guest is on a site of Si, 0.39 Å from its centre. Empty or shared site: Co (2.0 Å from the guest). An atom of Si (2.6 Å from the guest) stands on a site of Co. An atom of Co (2.3 Å from the guest) lies off the sites, 2.25 Å from an atom of Si. An atom of Co (4.1 Å from the guest) lies off the sites, 2.32 Å from an atom of Si."}, "F": {"energy, eV": 1.87, "form": "The guest is on a site of Co, 0.04 Å from its centre. Empty or shared site: Co (3.7 Å from the guest). An atom of Co (2.5 Å from the guest) lies off the sites, 2.37 Å from an atom of Si. An atom of Co (2.5 Å from the guest) lies off the sites, 2.29 Å from an atom of Si."}}, "hops": [{"from": "A", "to": "B", "in which": "an atom of Co moves 2.56 Å", "top, eV": 2.88}, {"from": "B", "to": "C", "in which": "an atom of Si moves 2.24 Å and the guest moves 1.97 Å", "top, eV": 2.39}, {"from": "C", "to": "D", "in which": "an atom of Co moves 2.51 Å", "top, eV": 2.3}, {"from": "D", "to": "E", "in which": "an atom of Co moves 2.51 Å", "top, eV": 2.53}, {"from": "E", "to": "F", "in which": "an atom of Si moves 2.16 Å and the guest moves 2.02 Å", "top, eV": 2.65}, {"from": "F", "to": "E", "in which": "an atom of Si moves 2.16 Å and the guest moves 2.02 Å", "top, eV": 2.65}, {"from": "E", "to": "D", "in which": "an atom of Co moves 2.51 Å", "top, eV": 2.53}, {"from": "D", "to": "C", "in which": "an atom of Co moves 2.51 Å", "top, eV": 2.3}, {"from": "C", "to": "B", "in which": "an atom of Si moves 2.24 Å and the guest moves 1.97 Å", "top, eV": 2.39}, {"from": "B", "to": "A", "in which": "an atom of Co moves 2.56 Å", "top, eV": 2.88}]}, "notes_on_the_results": {"doubts": ["With the quicker settings r²SCAN also found a structure 0.13 eV under the lowest interstitial, in which the defect has come apart or disordered the host. It isn't counted."]}, "run_times": ["r²SCAN relaxation of the perfect supercell, in our DFT code (192 atoms): 121 s on 16 vCPUs (AMD EPYC).", "r²SCAN single points at the full cutoff, on the fine mesh with a search for lower electronic states, and on the coarse mesh, in our DFT code, 7 runs (192 to 193 atoms): 898 to 2,992 s each on 32 vCPUs (AMD EPYC, AMD EPYC 9755, Intel Xeon).", "single points in PBEsol, RPBE, optB86b-vdW, in our DFT code, 2 runs (192 to 193 atoms): 211 to 3,769 s each on 8 vCPUs (AMD EPYC, Intel Xeon).", "relaxations of a reference crystal or molecule in each functional, in our DFT code, 8 runs (2 to 8 atoms): 6 to 79 s each on 8 vCPUs (AMD EPYC).", "a search for forms and paths with the learned potential PET-OMat-S 1.0, which only proposes structures, 2 runs (193 atoms): 2,129 to 3,556 s each on 8 vCPUs (AMD EPYC, Intel Xeon).", "a stretch of the search for the lowest path, which is many r²SCAN relaxations and elastic bands, in our DFT code, 6 runs (193 atoms): 415 to 5,015 s each on 16 vCPUs (AMD EPYC, Intel Xeon)."]}